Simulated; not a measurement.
{"series": "Adsorption of the compounds MMe3 on bare rutile GeO₂(110)", "what_changes": "the central atom M", "about": "These values are gathered from the members' own records, and the series may have further members that aren't given here. A pair of members is compared in the methods that have both. The methods disagree on it if two put it in opposite orders, each by more than any stated margin, and it's otherwise too close to tell if one is within that margin. Signs are counted likewise. A percentage is null where the mean size is within the margin. Agreement between methods doesn't show that they're right.", "quantities": [{"quantity": "adsorption energy, in eV", "methods_and_checks": ["Plane-wave PAW DFT, with one adsorbate in a periodic slab's cell. A learned potential proposed the poses, r²SCAN+rVV10 relaxed the best, and the other functionals took its lowest structure, which they relaxed again on metals and left as it was elsewhere, so another form may be lower in them. Each value is for the lowest structure found in which the adsorbate stays whole, counted from the clean slab and the free adsorbate, and is negative for binding. A member that reacted in every start, or in effect in its lowest structure, is missing. Reactions weren't searched for and no barrier was calculated, so a member with no remark on a lower product may be only metastable too. Members can also differ in their cell, as each one's coverage shows, and unlike surfaces in their slab's thickness and in how fully they're ended."], "members": [{"member": "AlMe3", "note": "0.9 per nm²; Al bonded to the surface's O at 1.99 Å; counted from the monomer, though its vapour can be largely dimers; the search also met a lower product of a reaction, at -3.90 eV in r²SCAN+rVV10; its class is unchecked against measurements; its own record has a doubt", "r²SCAN+rVV10": -1.3, "rev-vdW-DF2": -1.11, "RPBE-D3": -1.01, "HSE06-D3": -1.28}, {"member": "GaMe3", "note": "0.9 per nm²; Ga bonded to the surface's O at 2.18 Å; the search also met a lower product of a reaction, at -2.76 eV in r²SCAN+rVV10; its class is unchecked against measurements", "r²SCAN+rVV10": -0.99, "rev-vdW-DF2": -0.78, "RPBE-D3": -0.67, "HSE06-D3": -0.96, "ωB97M-V": -0.91}], "agreement": {"margin": 0.05, "all methods": {"on_each_member's_sign": {"agree": 2, "disagree": 0}, "on_each_pair's_order": {"agree": 1, "disagree": 0}}, "rev-vdW-DF2 against r²SCAN+rVV10": {"on_each_member's_sign": {"agree": 2, "disagree": 0}, "on_each_pair's_order": {"agree": 1, "disagree": 0}, "mean_difference": 0.2, "mean_absolute_difference_as_percent_of_the_mean_size": 17.5, "mean_absolute_difference_in_changes_between_members_as_percent_of_their_mean_size": 6.5}, "RPBE-D3 against r²SCAN+rVV10": {"on_each_member's_sign": {"agree": 2, "disagree": 0}, "on_each_pair's_order": {"agree": 1, "disagree": 0}, "mean_difference": 0.305, "mean_absolute_difference_as_percent_of_the_mean_size": 26.6, "mean_absolute_difference_in_changes_between_members_as_percent_of_their_mean_size": 9.7}, "HSE06-D3 against r²SCAN+rVV10": {"on_each_member's_sign": {"agree": 2, "disagree": 0}, "on_each_pair's_order": {"agree": 1, "disagree": 0}, "mean_difference": 0.025, "mean_absolute_difference_as_percent_of_the_mean_size": 2.2, "mean_absolute_difference_in_changes_between_members_as_percent_of_their_mean_size": 3.2}}}]}